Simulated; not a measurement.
{"series": "Single impacts of Ar at 50 eV on a rearranged form of amorphous SiO₂ with F, at 30° from the normal", "what_changes": "the aim, and with it the azimuth", "about": "These values are gathered from the members' own records, and the series may have further members that aren't given here. A pair of members is compared in the methods that have both. The methods disagree on it if two put it in opposite orders, each by more than any stated margin, and it's otherwise too close to tell if one is within that margin. Signs are counted likewise. A percentage is null where the mean size is within the margin. Agreement between methods doesn't show that they're right.", "quantities": [{"quantity": "the greatest kinetic energy of any of the slab's atoms, in eV", "methods_and_checks": ["Each value is from one trajectory of a neutral atom into a slab at rest, by Born–Oppenheimer dynamics in VASP in the functional that is named. It hasn't been checked against measurements."], "members": [{"member": "point 1 of an evenly scattered sequence", "note": "Its own record lists a doubt.", "r²SCAN": 6.12}, {"member": "point 2 of an evenly scattered sequence", "r²SCAN": 6.44}]}, {"quantity": "the potential energy at the step with the greatest force on the projectile, in eV", "methods_and_checks": ["Single points in VASP on structures from one r²SCAN trajectory for each member, counted from the slab at rest and the projectile far away. All the methods share those structures, and what an impact leaves is partly chance, so their agreement doesn't make a jump between members a trend. No such energy has been checked against a measurement."], "members": [{"member": "point 1 of an evenly scattered sequence", "note": "Its own record lists a doubt.", "r²SCAN": 7.81, "r²SCAN+rVV10": 7.65, "PBEsol": 7.37, "RPBE": 8.29, "HSE06": 7.82}, {"member": "point 2 of an evenly scattered sequence", "r²SCAN": 21.48, "r²SCAN+rVV10": 21.29, "PBEsol": 20.54, "RPBE": 22.31}], "agreement": {"margin": 0.2, "all methods": {"on_each_member's_sign": {"agree": 2, "disagree": 0}, "on_each_pair's_order": {"agree": 1, "disagree": 0}}, "r²SCAN+rVV10 against r²SCAN": {"on_each_member's_sign": {"agree": 2, "disagree": 0}, "on_each_pair's_order": {"agree": 1, "disagree": 0}, "mean_difference": -0.175, "mean_absolute_difference_as_percent_of_the_mean_size": 1.2, "mean_absolute_difference_in_changes_between_members_as_percent_of_their_mean_size": 0.2}, "PBEsol against r²SCAN": {"on_each_member's_sign": {"agree": 2, "disagree": 0}, "on_each_pair's_order": {"agree": 1, "disagree": 0}, "mean_difference": -0.69, "mean_absolute_difference_as_percent_of_the_mean_size": 4.7, "mean_absolute_difference_in_changes_between_members_as_percent_of_their_mean_size": 3.7}, "RPBE against r²SCAN": {"on_each_member's_sign": {"agree": 2, "disagree": 0}, "on_each_pair's_order": {"agree": 1, "disagree": 0}, "mean_difference": 0.655, "mean_absolute_difference_as_percent_of_the_mean_size": 4.5, "mean_absolute_difference_in_changes_between_members_as_percent_of_their_mean_size": 2.6}}}]}